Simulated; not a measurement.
{"subject": "Diffusion of Ag along the Σ9 (221)[1-10] symmetric tilt boundary of Rh (fcc)", "series": ["Solutes and the host's own atoms diffusing along the Σ9 (221)[1-10] symmetric tilt boundary of Rh (fcc), in which the moving element changes", "Diffusion of Ag along grain boundaries of Rh (fcc), in which the boundary changes", "Diffusion of Ag along the Σ9 (221)[1-10] symmetric tilt boundary of metals, in which the host changes"], "method": "Plane-wave PAW r²SCAN, at a cutoff of 450 eV, with no spin–orbit coupling, zero-point energy, tunnelling or entropy. The periodic cell has 152 sites and one defect, 9.7 Å from its images. Its size is fixed, as are the atoms at its second boundary, 12.3 Å away. The perfect crystal's cell has 108 sites, and meshes that are about as dense. A learned potential proposed the defect's forms and the hops between them, some of several atoms at once, within about 4.5 Å of the boundary. An optimiser of ours then relaxed on r²SCAN's forces the forms that might be lowest, and the forms and saddles of the lowest routes, aiming at 0.03 eV/Å, on 4 k-points and with a Gaussian smearing of 0.25 eV. Those runs had no spin. It passed by those of the host's hops that the potential, corrected by the case's DFT results, put about 0.3 eV or more under their route's top. Hops in which atoms pass from site to site in a ring round the cell were left out. Each relaxed hop was traced from end to end, in steps that move no atom by more than about 1 Å, so a short one may have no points but its ends and its top. No frequencies were calculated. Each energy is a single point on 28 k-points, with a search for lower electronic states, extrapolated from a smearing of 0.15 eV. There the program solves a few k-points and interpolates to the rest, and the search's trials take a coarser mesh. The other methods are such single points on r²SCAN's deciding structures, on 28 k-points, scaled to their own volume of Rh: PBEsol (360 eV, lengths × 0.9943) and RPBE (360 eV, lengths × 1.0142). Lengths, charges and moments are r²SCAN's. A route is a chain of hops that carries Ag on without end, at least partly along the named direction, and its migration barrier is its highest point over that defect's lowest form. A guest and its vacancy or extra atom travel together, within about half the cell's width, so routes on which they part are left out. Each activation energy counts from the lowest state in its own cell, so where the boundary binds the mover it can have a higher one than the crystal and still carry more. An activation energy adds the cost of forming that defect from the lowest state of Ag in the same cell, with the host's atoms taken from or given to the perfect crystal.", "known_errors": "In random cases without a gap, a second search, twice as hard and on another potential, changed the easiest direction's value by 0.03 eV on average (2% of the mean value), and by over 0.1 eV in 4 of 32, and the other direction's by 0.02 eV on average (1% of the mean value), and by over 0.1 eV in 3 of 32. In tests, mostly of metals' grain boundaries, a new search in a cell of about twice the area changed the easiest direction's value by 0.15 eV on average (8% of the mean value), and by over 0.1 eV in 7 of 12, and the other direction's by 0.13 eV on average (6% of the mean value), and by over 0.1 eV in 3 of 11. One ordered boundary or interface at 0 K isn't a real one, which is more disordered and has many routes.", "lab_check": "This sort missed its lab check, of activation energies in metals. Differences between guests in one metal were off by 0.41 eV, or 148% of their measured size. Differences between metals' self-diffusion were off by 0.50 eV, or 54% of their measured size. Most guests' measurements are of the triple product, which includes segregation, and were compared with the route's top over the guest in the perfect crystal. The median of three of our higher-energy boundaries stood for a polycrystal. Each was taken in its easiest direction, though a real polycrystal needs the harder ones too.", "clean_boundary": {"method": "r²SCAN", "crystal": "fcc", "sigma": 9, "disorientation_deg": 38.94, "energy_J_m2": 1.179, "excess_volume_A": 0.27, "work_of_separation_J_m2": 3.84, "roomiest_hole_radius_A": 2.08, "roomiest_hole_radius_in_the_bulk_A": 1.9, "repeat_in_coincidence_cells": 1, "found_by": "A search of 1,850 trials on interatomic potentials, ranked by the learned PET-MAD, varied the grains' slide, the boundary's number of atoms and its repeat, at the crystal's composition. r²SCAN relaxed the lowest candidates, and this is the lowest of those that ended soundly, or the simplest that ties with it."}, "in_the_perfect_crystal": [{"defect": "Ag on a site", "searched": {"PET-MAD": {"starts": 5, "forms": 1}, "r²SCAN": {"forms": 1}}, "forms": [{"form": "A", "Ag": {"neighbours_A": {"Rh": [2.73, 2.73, 2.73, 2.73, 2.73, 2.73, 2.73, 2.73, 2.73, 2.73, 2.73, 2.73]}, "next_atom_beyond_those_A": 3.79, "Voronoi_volume_A3": 14.4, "from_the_nearest_Rh_site_A": 0.0, "Bader_charge_e": 0.06}, "over_the_lowest_form_eV": {"r²SCAN": 0.0}}], "lowest_form_over_the_lowest_state_of_Ag_here_eV": {"r²SCAN": 0.0, "PBEsol": 0.0, "RPBE": 0.0}}, {"defect": "Ag in place of Rh, with one Rh vacancy", "searched": {"PET-MAD": {"starts": 20, "forms": 5, "paths": 14}, "r²SCAN": {"forms": 4, "paths": 2, "further_tops_looked_at": 2}}, "forms": [{"form": "A", "Ag": {"neighbours_A": {"Rh": [2.68, 2.68, 2.68, 2.68, 2.72, 2.72, 2.77, 2.77, 2.77, 2.77, 2.83]}, "next_atom_beyond_those_A": 3.67, "Voronoi_volume_A3": 15.7, "from_the_nearest_Rh_site_A": 0.12, "Bader_charge_e": 0.06}, "emptiest_Rh_site_before_it_was_emptied": {"neighbours_A": {"Rh": [2.69, 2.69, 2.69, 2.69, 2.69, 2.69, 2.69, 2.69, 2.69, 2.69, 2.69, 2.69]}, "next_atom_beyond_those_A": 3.8, "Voronoi_volume_A3": 13.7}, "nearest_atom_to_that_site_now_A": 2.57, "Ag_to_that_A": 2.57, "over_the_lowest_form_eV": {"r²SCAN": 0.0}}, {"form": "B", "Ag": {"neighbours_A": {"Rh": [2.72, 2.72, 2.72, 2.73, 2.73, 2.73, 2.73, 2.73, 2.74, 2.74, 2.74, 2.74]}, "next_atom_beyond_those_A": 3.78, "Voronoi_volume_A3": 14.4, "from_the_nearest_Rh_site_A": 0.01, "Bader_charge_e": 0.06}, "emptiest_Rh_site_before_it_was_emptied": {"neighbours_A": {"Rh": [2.69, 2.69, 2.69, 2.69, 2.69, 2.69, 2.69, 2.69, 2.69, 2.69, 2.69, 2.69]}, "next_atom_beyond_those_A": 3.8, "Voronoi_volume_A3": 13.7}, "nearest_atom_to_that_site_now_A": 2.61, "Ag_to_that_A": 4.64, "over_the_lowest_form_eV": {"r²SCAN": 0.13}}], "lowest_form_over_the_lowest_state_of_Ag_here_eV": {"r²SCAN": 1.62, "PBEsol": 1.84, "RPBE": 1.5}, "main_hops": [{"hop": 1, "between_forms": ["A", "A"], "atoms_that_move_A": [["Ag", 2.45]], "Ag_at_the_top": {"neighbours_A": {"Rh": [2.51, 2.51, 2.51, 2.51, 2.96, 2.96, 2.96, 2.96]}, "next_atom_beyond_those_A": 3.52, "Voronoi_volume_A3": 17.8, "Bader_charge_e": 0.12}, "top_over_its_two_ends_eV": {"r²SCAN": [1.04, 1.04]}, "top_over_the_lowest_form_eV": {"r²SCAN": 1.04}}, {"hop": 2, "between_forms": ["A", "B"], "atoms_that_move_A": [["Rh", 2.57]], "Rh_at_the_top": {"neighbours_A": {"Rh": [2.45, 2.46, 2.46, 2.47, 2.88, 2.92, 2.92, 2.92]}, "next_atom_beyond_those_A": 3.43, "Voronoi_volume_A3": 17.2, "Bader_charge_e": 0.07}, "top_over_its_two_ends_eV": {"r²SCAN": [1.83, 1.7]}, "top_over_the_lowest_form_eV": {"r²SCAN": 1.83}}], "lowest_route_in_any_direction": {"hops_in_a_repeat": 7, "repeat_A": 2.69, "highest_hop": 2, "migration_barrier_eV": {"r²SCAN": 1.83, "PBEsol": 1.98, "RPBE": 1.7}}}, {"defect": "Ag as an interstitial, or on a site beside an interstitial Rh atom", "not_calculated": "The learned potential put this defect's forms, and any routes that it found, over 1 eV above another's."}], "at_the_boundary": [{"defect": "Ag on a site", "searched": {"PET-MAD": {"starts": 23, "forms": 7}, "r²SCAN": {"forms": 4}}, "forms": [{"form": "A", "Ag": {"height_A": 1.64, "neighbours_A": {"Rh": [2.68, 2.68, 2.68, 2.68, 2.74, 2.74, 2.77, 2.81, 2.81, 2.83, 2.83, 3.17]}, "next_atom_beyond_those_A": 3.64, "Voronoi_volume_A3": 15.4, "from_the_nearest_Rh_site_A": 0.09, "Bader_charge_e": 0.05}, "over_the_lowest_form_eV": {"r²SCAN": 0.0}}, {"form": "B", "Ag": {"height_A": 0.99, "neighbours_A": {"Rh": [2.54, 2.65, 2.66, 2.72, 2.72, 2.78, 2.78, 2.79, 2.79, 2.81, 3.17]}, "next_atom_beyond_those_A": 3.63, "Voronoi_volume_A3": 15.8, "from_the_nearest_Rh_site_A": 0.11, "Bader_charge_e": 0.09}, "over_the_lowest_form_eV": {"r²SCAN": 0.09}}], "lowest_form_over_the_lowest_state_of_Ag_here_eV": {"r²SCAN": 0.0, "PBEsol": 0.0, "RPBE": 0.0}}, {"defect": "Ag in place of Rh, with one Rh vacancy", "searched": {"PET-MAD": {"starts": 176, "forms": 146, "paths": 215}, "r²SCAN": {"forms": 11, "paths": 10, "further_tops_looked_at": 4}}, "forms": [{"form": "A", "Ag": {"height_A": 0.16, "neighbours_A": {"Rh": [2.77, 2.77, 2.85, 2.85, 2.89, 2.89, 2.9, 2.9, 2.9, 3.1, 3.1, 3.39]}, "next_atom_beyond_those_A": 3.57, "Voronoi_volume_A3": 18.5, "from_the_nearest_Rh_site_A": 1.05, "Bader_charge_e": 0.14}, "emptiest_Rh_site_before_it_was_emptied": {"height_A": 0.55, "neighbours_A": {"Rh": [2.49, 2.6, 2.6, 2.62, 2.64, 2.64, 2.65, 2.65, 2.69, 2.69]}, "next_atom_beyond_those_A": 3.67, "Voronoi_volume_A3": 14.1}, "nearest_atom_to_that_site_now_A": 1.58, "Ag_to_that_A": 1.58, "over_the_lowest_form_eV": {"r²SCAN": 0.0}}, {"form": "B", "Ag": {"height_A": 0.87, "neighbours_A": {"Rh": [2.6, 2.66, 2.67, 2.73, 2.74, 2.76, 2.8, 2.86, 2.87, 2.88, 3.07]}, "next_atom_beyond_those_A": 3.49, "Voronoi_volume_A3": 16.1, "from_the_nearest_Rh_site_A": 0.23, "Bader_charge_e": 0.11}, "emptiest_Rh_site_before_it_was_emptied": {"height_A": 1.1, "neighbours_A": {"Rh": [2.49, 2.6, 2.6, 2.67, 2.67, 2.69, 2.69, 2.69, 2.76, 2.76]}, "next_atom_beyond_those_A": 3.26, "Voronoi_volume_A3": 14.9}, "nearest_atom_to_that_site_now_A": 2.28, "Ag_to_that_A": 4.67, "over_the_lowest_form_eV": {"r²SCAN": 0.81}}, {"form": "C", "Ag": {"height_A": 1.01, "neighbours_A": {"Rh": [2.53, 2.61, 2.69, 2.71, 2.74, 2.78, 2.83, 2.86, 2.86]}, "next_atom_beyond_those_A": 3.2, "Voronoi_volume_A3": 17.4, "from_the_nearest_Rh_site_A": 0.19, "Bader_charge_e": 0.1}, "emptiest_Rh_site_before_it_was_emptied": {"height_A": 1.1, "neighbours_A": {"Rh": [2.49, 2.6, 2.6, 2.67, 2.67, 2.69, 2.69, 2.69, 2.76, 2.76]}, "next_atom_beyond_those_A": 3.26, "Voronoi_volume_A3": 14.9}, "nearest_atom_to_that_site_now_A": 2.41, "Ag_to_that_A": 2.52, "over_the_lowest_form_eV": {"r²SCAN": 0.84}}, {"form": "D", "Ag": {"height_A": 1.04, "neighbours_A": {"Rh": [2.53, 2.61, 2.69, 2.72, 2.74, 2.76, 2.78, 2.79, 2.81, 2.89]}, "next_atom_beyond_those_A": 3.25, "Voronoi_volume_A3": 15.8, "from_the_nearest_Rh_site_A": 0.11, "Bader_charge_e": 0.07}, "emptiest_Rh_site_before_it_was_emptied": {"height_A": 0.55, "neighbours_A": {"Rh": [2.49, 2.6, 2.6, 2.62, 2.64, 2.64, 2.65, 2.65, 2.69, 2.69]}, "next_atom_beyond_those_A": 3.67, "Voronoi_volume_A3": 14.1}, "nearest_atom_to_that_site_now_A": 1.7, "Ag_to_that_A": 3.57, "host_atoms_well_off_their_sites": 1, "over_the_lowest_form_eV": {"r²SCAN": 1.05}}, {"form": "E", "Ag": {"height_A": 0.54, "neighbours_A": {"Rh": [2.55, 2.68, 2.68, 2.68, 2.69, 2.69, 2.69, 2.71, 2.73, 2.73]}, "next_atom_beyond_those_A": 3.64, "Voronoi_volume_A3": 15.1, "from_the_nearest_Rh_site_A": 0.06, "Bader_charge_e": 0.0}, "emptiest_Rh_site_before_it_was_emptied": {"height_A": 1.1, "neighbours_A": {"Rh": [2.49, 2.6, 2.6, 2.67, 2.67, 2.69, 2.69, 2.69, 2.76, 2.76]}, "next_atom_beyond_those_A": 3.26, "Voronoi_volume_A3": 14.9}, "nearest_atom_to_that_site_now_A": 2.4, "Ag_to_that_A": 3.63, "over_the_lowest_form_eV": {"r²SCAN": 1.18}}, {"form": "F", "Ag": {"height_A": 0.52, "neighbours_A": {"Rh": [2.58, 2.66, 2.67, 2.68, 2.68, 2.69, 2.7, 2.72, 2.75, 2.76]}, "next_atom_beyond_those_A": 3.59, "Voronoi_volume_A3": 15.1, "from_the_nearest_Rh_site_A": 0.04, "Bader_charge_e": 0.02}, "emptiest_Rh_site_before_it_was_emptied": {"height_A": 0.55, "neighbours_A": {"Rh": [2.49, 2.6, 2.6, 2.62, 2.64, 2.64, 2.65, 2.65, 2.69, 2.69]}, "next_atom_beyond_those_A": 3.67, "Voronoi_volume_A3": 14.1}, "nearest_atom_to_that_site_now_A": 1.67, "Ag_to_that_A": 4.36, "host_atoms_well_off_their_sites": 1, "over_the_lowest_form_eV": {"r²SCAN": 1.18}}], "lowest_form_over_the_lowest_state_of_Ag_here_eV": {"r²SCAN": 0.56, "PBEsol": 0.68, "RPBE": 0.47}, "main_hops": [{"hop": 1, "between_forms": ["C", "C"], "atoms_that_move_A": [["Ag", 2.36]], "Ag_at_the_top": {"height_A": 0.69, "neighbours_A": {"Rh": [2.52, 2.66, 2.66, 2.67, 2.69]}, "next_atom_beyond_those_A": 3.06, "Voronoi_volume_A3": 19.0, "Bader_charge_e": 0.14}, "top_over_its_two_ends_eV": {"r²SCAN": [0.29, 0.29]}, "top_over_the_lowest_form_eV": {"r²SCAN": 1.13}}, {"hop": 2, "between_forms": ["A", "F"], "atoms_that_move_A": [["Rh", 2.36], ["Ag", 1.55], ["Rh", 0.98]], "Ag_at_the_top": {"height_A": 0.42, "neighbours_A": {"Rh": [2.62, 2.64, 2.67, 2.67, 2.69, 2.77, 2.78, 2.78, 2.79, 2.81]}, "next_atom_beyond_those_A": 3.37, "Voronoi_volume_A3": 15.5, "Bader_charge_e": 0.02}, "top_over_its_two_ends_eV": {"r²SCAN": [1.5, 0.32]}, "top_over_the_lowest_form_eV": {"r²SCAN": 1.5}}, {"hop": 3, "between_forms": ["D", "B"], "atoms_that_move_A": [["Rh", 2.44], ["Rh", 0.96]], "Rh_at_the_top": {"height_A": 0.32, "neighbours_A": {"Rh": [2.38, 2.48, 2.5, 2.65, 2.65, 2.66]}, "next_atom_beyond_those_A": 3.05, "Voronoi_volume_A3": 16.1, "Bader_charge_e": 0.02}, "top_over_its_two_ends_eV": {"r²SCAN": [0.56, 0.8]}, "top_over_the_lowest_form_eV": {"r²SCAN": 1.61}}, {"hop": 4, "between_forms": ["F", "E"], "atoms_that_move_A": [["Rh", 2.39], ["Rh", 0.98]], "Rh_at_the_top": {"height_A": 0.39, "neighbours_A": {"Rh": [2.41, 2.5, 2.54, 2.61, 2.61, 2.65]}, "next_atom_beyond_those_A": 3.05, "Voronoi_volume_A3": 16.6, "Bader_charge_e": 0.02}, "top_over_its_two_ends_eV": {"r²SCAN": [0.73, 0.73]}, "top_over_the_lowest_form_eV": {"r²SCAN": 1.91}}], "lowest_route_along_[1-10]": {"hops_in_a_repeat": 7, "repeat_A": {"[1-10]": 2.69, "[11-4]": 0.0}, "highest_hop": 3, "migration_barrier_eV": {"r²SCAN": 1.61, "PBEsol": 1.67, "RPBE": 1.5}}, "lowest_route_along_[11-4]": {"hops_in_a_repeat": 24, "repeat_A": {"[1-10]": 2.69, "[11-4]": 8.06}, "highest_hop": 4, "migration_barrier_eV": {"r²SCAN": 1.91, "PBEsol": 1.96, "RPBE": 1.78}}}, {"defect": "Ag as an interstitial, or on a site beside an interstitial Rh atom", "searched": {"PET-MAD": {"starts": 147, "forms": 29, "paths": 431}, "r²SCAN": {"forms": 12, "paths": 11, "further_tops_looked_at": 2}}, "forms": [{"form": "A", "Ag": {"height_A": 1.64, "neighbours_A": {"Rh": [2.68, 2.68, 2.72, 2.72, 2.75, 2.75, 2.79, 2.79, 2.8, 2.88, 2.88]}, "next_atom_beyond_those_A": 3.19, "Voronoi_volume_A3": 15.7, "from_the_nearest_Rh_site_A": 0.11, "Bader_charge_e": 0.07}, "Rh_atom_farthest_off_a_site": {"height_A": 0.32, "neighbours_A": {"Rh": [2.36, 2.36, 2.42, 2.44, 2.53, 2.53, 2.55, 2.55]}, "next_atom_beyond_those_A": 3.34, "Voronoi_volume_A3": 12.9, "from_the_nearest_Rh_site_A": 1.97}, "Ag_to_that_A": 3.36, "host_atoms_well_off_their_sites": 1, "over_the_lowest_form_eV": {"r²SCAN": 0.0}}, {"form": "B", "Ag": {"height_A": 2.27, "neighbours_A": {"Rh": [2.69, 2.7, 2.72, 2.73, 2.77, 2.77, 2.77, 2.78, 2.78, 2.78, 2.85, 3.19]}, "next_atom_beyond_those_A": 3.73, "Voronoi_volume_A3": 15.7, "from_the_nearest_Rh_site_A": 0.13, "Bader_charge_e": 0.08}, "Rh_atom_farthest_off_a_site": {"height_A": 0.41, "neighbours_A": {"Rh": [2.34, 2.37, 2.39, 2.45, 2.5, 2.55, 2.56, 2.58]}, "next_atom_beyond_those_A": 3.19, "Voronoi_volume_A3": 12.8, "from_the_nearest_Rh_site_A": 1.95}, "Ag_to_that_A": 3.19, "host_atoms_well_off_their_sites": 1, "over_the_lowest_form_eV": {"r²SCAN": 0.09}}, {"form": "C", "Ag": {"height_A": 1.79, "neighbours_A": {"Rh": [2.56, 2.66, 2.7, 2.7, 2.72, 2.74, 2.74, 2.74, 2.81, 2.82, 2.86, 2.87]}, "next_atom_beyond_those_A": 3.66, "Voronoi_volume_A3": 14.8, "from_the_nearest_Rh_site_A": 0.16, "Bader_charge_e": 0.04}, "Rh_atom_farthest_off_a_site": {"height_A": 0.35, "neighbours_A": {"Rh": [2.34, 2.37, 2.4, 2.45, 2.5, 2.54, 2.58], "Ag": [2.56]}, "next_atom_beyond_those_A": 3.32, "Voronoi_volume_A3": 12.8, "from_the_nearest_Rh_site_A": 1.95}, "Ag_to_that_A": 2.56, "host_atoms_well_off_their_sites": 1, "over_the_lowest_form_eV": {"r²SCAN": 0.21}}, {"form": "D", "Ag": {"height_A": 0.99, "neighbours_A": {"Rh": [2.54, 2.59, 2.62, 2.64, 2.67, 2.76, 2.8, 2.84, 2.86, 2.9, 3.18]}, "next_atom_beyond_those_A": 3.56, "Voronoi_volume_A3": 15.7, "from_the_nearest_Rh_site_A": 0.14, "Bader_charge_e": 0.09}, "Rh_atom_farthest_off_a_site": {"height_A": 0.36, "neighbours_A": {"Rh": [2.35, 2.35, 2.39, 2.45, 2.51, 2.52, 2.56, 2.57]}, "next_atom_beyond_those_A": 3.34, "Voronoi_volume_A3": 12.8, "from_the_nearest_Rh_site_A": 1.99}, "Ag_to_that_A": 4.31, "host_atoms_well_off_their_sites": 1, "over_the_lowest_form_eV": {"r²SCAN": 0.26}}, {"form": "E", "Ag": {"height_A": 1.09, "neighbours_A": {"Rh": [2.51, 2.65, 2.65, 2.72, 2.72, 2.73, 2.73, 2.76, 2.77, 2.79]}, "next_atom_beyond_those_A": 3.24, "Voronoi_volume_A3": 15.4, "from_the_nearest_Rh_site_A": 0.05, "Bader_charge_e": 0.08}, "Rh_atom_farthest_off_a_site": {"height_A": 0.43, "neighbours_A": {"Rh": [2.35, 2.37, 2.37, 2.41, 2.51, 2.52, 2.52, 2.53]}, "next_atom_beyond_those_A": 3.32, "Voronoi_volume_A3": 12.5, "from_the_nearest_Rh_site_A": 2.03}, "Ag_to_that_A": 3.95, "host_atoms_well_off_their_sites": 1, "over_the_lowest_form_eV": {"r²SCAN": 0.38}}, {"form": "F", "Ag": {"height_A": 1.31, "neighbours_A": {"Rh": [2.47, 2.59, 2.61, 2.61, 2.65, 2.68, 2.69, 2.72, 2.81, 3.03, 3.08]}, "next_atom_beyond_those_A": 3.52, "Voronoi_volume_A3": 14.8, "from_the_nearest_Rh_site_A": 0.28, "Bader_charge_e": 0.06}, "Rh_atom_farthest_off_a_site": {"height_A": 0.42, "neighbours_A": {"Rh": [2.32, 2.38, 2.44, 2.44, 2.53, 2.56, 2.67], "Ag": [2.47]}, "next_atom_beyond_those_A": 3.21, "Voronoi_volume_A3": 12.9, "from_the_nearest_Rh_site_A": 1.92}, "Ag_to_that_A": 2.47, "host_atoms_well_off_their_sites": 1, "over_the_lowest_form_eV": {"r²SCAN": 0.56}}], "lowest_form_over_the_lowest_state_of_Ag_here_eV": {"r²SCAN": 1.88, "PBEsol": 2.08, "RPBE": 1.74}, "main_hops": [{"hop": 1, "between_forms": ["F", "F"], "atoms_that_move_A": [["Ag", 2.35], ["Rh", 2.13], ["Rh", 2.13]], "Ag_at_the_top": {"height_A": 1.2, "neighbours_A": {"Rh": [2.52, 2.54, 2.59, 2.6, 2.6, 2.8, 2.83, 2.85, 2.87]}, "next_atom_beyond_those_A": 3.44, "Voronoi_volume_A3": 15.9, "Bader_charge_e": 0.07}, "top": "A saddle that converged only to 0.24 eV/Å.", "top_over_its_two_ends_eV": {"r²SCAN": [0.65, 0.65]}, "top_over_the_lowest_form_eV": {"r²SCAN": 1.21}}, {"hop": 2, "between_forms": ["E", "D"], "atoms_that_move_A": [["Rh", 2.44], ["Rh", 2.34], ["Rh", 2.0]], "Rh_at_the_top": {"height_A": 1.68, "neighbours_A": {"Rh": [2.4, 2.4, 2.44, 2.59, 2.61, 2.65, 2.78, 2.98], "Ag": [2.54]}, "next_atom_beyond_those_A": 3.16, "Voronoi_volume_A3": 13.7, "Bader_charge_e": -0.01}, "top_over_its_two_ends_eV": {"r²SCAN": [0.9, 1.01]}, "top_over_the_lowest_form_eV": {"r²SCAN": 1.28}}, {"hop": 3, "between_forms": ["one that isn't listed", "one that isn't listed"], "atoms_that_move_A": [["Rh", 2.33], ["Ag", 2.11], ["Rh", 2.01]], "Ag_at_the_top": {"height_A": 0.84, "neighbours_A": {"Rh": [2.41, 2.42, 2.43, 2.55, 2.57, 2.61, 2.79, 2.83]}, "next_atom_beyond_those_A": 3.1, "Voronoi_volume_A3": 14.2, "Bader_charge_e": 0.03}, "top_over_the_lowest_form_eV": {"r²SCAN": 1.54}}, {"hop": 4, "between_forms": ["F", "C"], "atoms_that_move_A": [["Ag", 2.56], ["Rh", 2.36], ["Rh", 2.24]], "Ag_at_the_top": {"height_A": 1.69, "neighbours_A": {"Rh": [2.47, 2.51, 2.52, 2.6, 2.65, 2.66, 2.7, 2.82, 2.89]}, "next_atom_beyond_those_A": 3.15, "Voronoi_volume_A3": 14.7, "Bader_charge_e": 0.03}, "top_over_its_two_ends_eV": {"r²SCAN": [1.05, 1.41]}, "top_over_the_lowest_form_eV": {"r²SCAN": 1.61}}], "lowest_route_along_[1-10]": {"hops_in_a_repeat": 5, "repeat_A": {"[1-10]": 2.69, "[11-4]": 0.0}, "highest_hop": 2, "migration_barrier_eV": {"r²SCAN": 1.28, "PBEsol": 1.32, "RPBE": 1.15}}, "lowest_route_along_[11-4]": {"hops_in_a_repeat": 12, "repeat_A": {"[1-10]": 2.69, "[11-4]": 8.06}, "highest_hop": 4, "migration_barrier_eV": {"r²SCAN": 1.61, "PBEsol": 1.61, "RPBE": 1.47}}}], "result": {"in the perfect crystal": {"carried_in_r²SCAN_by": "Ag in place of Rh, with one Rh vacancy", "activation_energy_eV": {"r²SCAN": 3.45, "PBEsol": 3.82, "RPBE": 3.2}}, "along [1-10]": {"carried_in_r²SCAN_by": "Ag in place of Rh, with one Rh vacancy", "activation_energy_eV": {"r²SCAN": 2.18, "PBEsol": 2.35, "RPBE": 1.98}}, "along [11-4]": {"carried_in_r²SCAN_by": "Ag in place of Rh, with one Rh vacancy", "activation_energy_eV": {"r²SCAN": 2.47, "PBEsol": 2.63, "RPBE": 2.25}}, "segregation_energy_eV_negative_if_bound": {"r²SCAN": -0.34, "PBEsol": -0.33, "RPBE": -0.32}, "easiest_top_over_the_lowest_state_in_the_perfect_crystal_eV": {"r²SCAN": 1.83, "PBEsol": 2.02, "RPBE": 1.66}, "easiest_direction_less_the_perfect_crystal_eV": {"r²SCAN": -1.28, "PBEsol": -1.47, "RPBE": -1.22}, "agreement": "The methods agree on the sign. In r²SCAN, PBEsol and RPBE the activation energy is lower along the boundary. They span 0.25 eV, or 17% of the largest.", "with_the_segregation_energy_counted": {"about": "That difference plus the segregation energy is the change in the activation energy of the flux of Ag, while it's dilute and in equilibrium with the perfect crystal. A strongly bound one soon fills its sites, and then gains less.", "easiest_direction_less_the_perfect_crystal_eV": {"r²SCAN": -1.62, "PBEsol": -1.81, "RPBE": -1.54}, "agreement": "The methods agree on the sign. In r²SCAN, PBEsol and RPBE that flux has a lower activation energy along the boundary. They span 0.27 eV, or 15% of the largest."}, "log10_rates": {"about": "The common logarithm of (kT/h) exp(−E/kT), per second, with that activation energy as E. The prefactor is assumed, and entropies and correlation are left out, so it may be off by a few powers of ten.", "at_100_C": {"easiest direction": {"r²SCAN": -16.6, "PBEsol": -18.8, "RPBE": -13.9, "spread": 4.9}, "perfect crystal": {"r²SCAN": -33.7, "PBEsol": -38.7, "RPBE": -30.3, "spread": 8.4}}, "at_400_C": {"easiest direction": {"r²SCAN": -3.2, "PBEsol": -4.4, "RPBE": -1.7, "spread": 2.7}, "perfect crystal": {"r²SCAN": -12.7, "PBEsol": -15.5, "RPBE": -10.8, "spread": 4.7}}}}, "structures": {"of": "Ag in place of Rh, with one Rh vacancy, at the boundary, relaxed in r²SCAN", "cell_A": [[5.3749, 8.0623, 0.0], [-5.3749, 8.0623, 0.0], [0.0, 0.0, 24.6096]], "boundary_at_z_A": 12.3, "symbols": "Rh Rh Rh Rh Rh Rh Rh Rh Rh Rh Rh Rh Rh Rh Rh Rh Rh Rh Rh Rh Rh Rh Rh Rh Rh Rh Rh Rh Rh Rh Rh Rh Rh Rh Rh Rh Rh Rh Rh Rh Rh Rh Rh Rh Rh Rh Rh Rh Rh Rh Rh Rh Rh Rh Rh Rh Rh Rh Rh Rh Rh Rh Rh Rh Rh Rh Rh Rh Rh Rh Rh Rh Rh Rh Rh Rh Rh Rh Rh Rh Rh Rh Rh Rh Rh Rh Rh Rh Rh Rh Rh Rh Rh Rh Rh Rh Rh Rh Rh Rh Rh Rh Rh Rh Rh Rh Rh Rh Rh Rh Rh Rh Rh Rh Rh Rh Rh Rh Rh Rh Rh Rh Rh Rh Rh Rh Rh Rh Rh Rh Rh Rh Rh Rh Rh Rh Rh Rh Rh Rh Rh Rh Rh Rh Rh Rh Rh Rh Rh Rh Ag", "lowest_form_A": [[-2.02, 10.11, 0.55], [-0.67, 12.27, 1.1], [-2.02, 14.61, 1.68], [-0.67, 10.58, 22.92], [-2.02, 8.24, 23.51], [-0.67, 14.14, 24.06], [0.67, 2.05, 0.55], [2.02, 4.21, 1.1], [0.67, 6.54, 1.68], [2.02, 2.51, 22.92], [0.67, 0.18, 23.51], [2.02, 6.08, 24.06], [0.67, 10.11, 0.55], [2.02, 12.27, 1.1], [0.67, 14.61, 1.68], [2.02, 10.58, 22.92], [0.67, 8.24, 23.51], [2.02, 14.14, 24.06], [3.36, 10.11, 0.55], [4.7, 12.27, 1.1], [3.36, 14.61, 1.68], [4.7, 10.58, 22.92], [3.36, 8.24, 23.51], [4.7, 14.14, 24.06], [-0.67, 8.72, 2.37], [-2.02, 10.97, 3.02], [-0.67, 13.22, 3.63], [-2.02, 15.44, 4.26], [-0.67, 9.61, 4.92], [-2.02, 11.87, 5.54], [-0.67, 14.09, 6.18], [-2.02, 8.25, 6.8], [-0.67, 10.51, 7.42], [-2.02, 12.75, 8.08], [-0.67, 14.96, 8.8], [-2.02, 9.16, 9.3], [-0.67, 11.41, 9.95], [-2.01, 13.54, 10.7], [-2.02, 10.04, 11.77], [-1.98, 12.05, 13.29], [-0.68, 9.64, 13.98], [-2.03, 15.49, 14.66], [-0.67, 13.25, 15.23], [-2.01, 11.0, 15.87], [-0.67, 8.77, 16.53], [-2.02, 14.59, 17.18], [-0.67, 12.33, 17.79], [-2.02, 10.1, 18.43], [-0.67, 15.94, 19.08], [-2.02, 13.68, 19.69], [-0.67, 11.44, 20.34], [-2.02, 9.21, 20.98], [-0.67, 15.02, 21.59], [-2.02, 12.77, 22.24], [2.02, 0.66, 2.37], [0.67, 2.91, 3.02], [2.02, 5.16, 3.61], [0.67, 7.38, 4.25], [2.01, 1.55, 4.91], [0.67, 3.81, 5.52], [2.02, 6.03, 6.16], [0.66, 0.18, 6.81], [2.01, 2.44, 7.41], [0.67, 4.69, 8.07], [2.03, 6.9, 8.72], [0.65, 1.08, 9.31], [2.0, 3.34, 9.96], [0.67, 5.52, 10.64], [2.02, 7.88, 11.19], [0.62, 1.93, 11.76], [2.0, 6.06, 12.85], [0.67, 3.88, 13.36], [2.01, 1.58, 13.98], [0.67, 7.44, 14.66], [2.04, 5.17, 15.28], [0.68, 2.93, 15.91], [2.02, 0.7, 16.54], [0.67, 6.51, 17.19], [2.02, 4.26, 17.8], [0.67, 2.04, 18.45], [2.01, 7.88, 19.08], [0.67, 5.62, 19.69], [2.02, 3.37, 20.36], [0.67, 1.15, 20.99], [2.01, 6.96, 21.59], [0.67, 4.7, 22.24], [2.02, 8.73, 2.37], [0.67, 10.98, 3.02], [2.01, 13.22, 3.61], [0.67, 15.44, 4.26], [2.02, 9.61, 4.91], [0.68, 11.87, 5.54], [2.01, 14.1, 6.16], [0.68, 8.25, 6.8], [2.02, 10.51, 7.41], [0.68, 12.75, 8.08], [2.0, 14.96, 8.72], [0.68, 9.16, 9.3], [2.02, 11.4, 9.96], [0.66, 13.54, 10.7], [2.01, 15.94, 11.18], [0.67, 10.04, 11.77], [2.02, 14.13, 12.85], [0.64, 12.05, 13.29], [2.01, 9.64, 13.98], [0.68, 15.49, 14.66], [1.99, 13.24, 15.28], [0.66, 11.0, 15.88], [2.01, 8.77, 16.54], [0.67, 14.59, 17.18], [2.01, 12.32, 17.8], [0.67, 10.1, 18.43], [2.02, 15.94, 19.08], [0.67, 13.68, 19.69], [2.01, 11.44, 20.36], [0.67, 9.21, 20.98], [2.02, 15.02, 21.59], [0.67, 12.77, 22.24], [4.7, 8.72, 2.37], [3.36, 10.97, 3.02], [4.7, 13.22, 3.61], [3.36, 15.44, 4.25], [4.7, 9.61, 4.92], [3.36, 11.88, 5.52], [4.7, 14.1, 6.16], [3.37, 8.24, 6.81], [4.7, 10.5, 7.41], [3.36, 12.75, 8.07], [4.7, 14.97, 8.7], [3.38, 9.14, 9.31], [4.7, 11.39, 9.94], [3.35, 13.58, 10.64], [4.7, 15.95, 11.19], [3.4, 9.99, 11.76], [4.7, 14.11, 12.85], [3.35, 11.94, 13.36], [4.7, 9.64, 14.02], [3.36, 15.5, 14.66], [4.7, 13.22, 15.28], [3.35, 11.0, 15.91], [4.7, 8.76, 16.55], [3.36, 14.58, 17.19], [4.7, 12.32, 17.81], [3.36, 10.1, 18.45], [4.7, 15.94, 19.08], [3.36, 13.68, 19.69], [4.7, 11.44, 20.36], [3.36, 9.21, 20.99], [4.7, 15.02, 21.59], [3.36, 12.77, 22.24], [-0.67, 15.49, 12.15]], "top_of_the_easiest_route_A": [[-2.02, 10.11, 0.55], [-0.67, 12.27, 1.1], [-2.02, 14.61, 1.68], [-0.67, 10.58, 22.92], [-2.02, 8.24, 23.51], [-0.67, 14.14, 24.06], [0.67, 2.05, 0.55], [2.02, 4.21, 1.1], [0.67, 6.54, 1.68], [2.02, 2.51, 22.92], [0.67, 0.18, 23.51], [2.02, 6.08, 24.06], [0.67, 10.11, 0.55], [2.02, 12.27, 1.1], [0.67, 14.61, 1.68], [2.02, 10.58, 22.92], [0.67, 8.24, 23.51], [2.02, 14.14, 24.06], [3.36, 10.11, 0.55], [4.7, 12.27, 1.1], [3.36, 14.61, 1.68], [4.7, 10.58, 22.92], [3.36, 8.24, 23.51], [4.7, 14.14, 24.06], [-0.67, 8.74, 2.37], [-2.01, 11.0, 3.02], [-0.66, 13.25, 3.62], [-2.01, 15.48, 4.25], [-0.66, 9.67, 4.91], [-2.0, 11.91, 5.54], [-0.66, 14.15, 6.15], [-2.0, 8.33, 6.81], [-0.65, 10.58, 7.43], [-1.99, 12.83, 8.06], [-0.64, 15.08, 8.66], [-1.99, 9.26, 9.37], [-0.64, 11.5, 9.98], [-1.99, 13.73, 10.51], [-2.0, 10.27, 11.89], [-0.71, 13.8, 12.83], [-3.09, 13.06, 12.63], [-0.68, 9.54, 13.97], [-2.04, 15.34, 14.57], [-0.73, 13.14, 15.31], [-2.04, 10.9, 15.85], [-0.68, 8.67, 16.51], [-2.04, 14.5, 17.18], [-0.7, 12.25, 17.81], [-2.03, 10.02, 18.43], [-0.69, 15.88, 19.09], [-2.03, 13.63, 19.7], [-0.68, 11.39, 20.36], [-2.03, 9.17, 20.97], [-0.68, 15.0, 21.6], [-2.02, 12.75, 22.23], [2.02, 0.68, 2.37], [0.68, 2.94, 3.02], [2.02, 5.19, 3.63], [0.68, 7.42, 4.25], [2.03, 1.61, 4.91], [0.68, 3.86, 5.54], [2.03, 6.09, 6.16], [0.7, 0.27, 6.78], [2.04, 2.53, 7.43], [0.68, 4.77, 8.09], [2.05, 7.03, 8.71], [0.71, 1.2, 9.3], [2.03, 3.47, 10.0], [0.72, 5.71, 10.6], [1.92, 7.59, 12.16], [0.68, 2.07, 11.76], [0.53, 3.7, 13.58], [1.98, 1.45, 13.95], [0.67, 7.33, 14.6], [2.0, 5.08, 15.26], [0.66, 2.82, 15.96], [1.99, 0.6, 16.52], [0.66, 6.45, 17.19], [2.0, 4.19, 17.8], [0.65, 1.96, 18.45], [2.0, 7.82, 19.08], [0.66, 5.57, 19.71], [2.0, 3.33, 20.35], [0.66, 1.11, 21.0], [2.01, 6.93, 21.59], [0.67, 4.69, 22.24], [2.02, 8.74, 2.37], [0.68, 11.0, 3.02], [2.02, 13.25, 3.62], [0.68, 15.48, 4.25], [2.03, 9.66, 4.91], [0.69, 11.92, 5.53], [2.03, 14.16, 6.16], [0.69, 8.32, 6.8], [2.03, 10.57, 7.42], [0.7, 12.83, 8.07], [2.03, 15.08, 8.72], [0.7, 9.23, 9.32], [2.03, 11.48, 9.96], [0.72, 13.69, 10.6], [2.09, 16.06, 11.31], [0.72, 10.03, 11.76], [2.04, 14.01, 12.82], [0.67, 11.84, 13.45], [2.0, 9.54, 14.02], [0.64, 15.37, 14.6], [1.99, 13.16, 15.31], [0.64, 10.9, 15.92], [2.0, 8.67, 16.54], [0.64, 14.5, 17.19], [2.0, 12.26, 17.82], [0.66, 10.04, 18.45], [1.99, 15.88, 19.08], [0.65, 13.63, 19.7], [2.0, 11.39, 20.36], [0.66, 9.17, 20.99], [2.01, 15.0, 21.59], [0.67, 12.75, 22.24], [4.71, 8.75, 2.37], [3.36, 11.0, 3.02], [4.71, 13.25, 3.62], [3.37, 15.48, 4.26], [4.72, 9.67, 4.91], [3.37, 11.93, 5.53], [4.72, 14.16, 6.17], [3.38, 8.32, 6.79], [4.72, 10.58, 7.42], [3.38, 12.83, 8.08], [4.72, 15.07, 8.71], [3.36, 9.26, 9.29], [4.71, 11.48, 9.98], [3.39, 13.7, 10.6], [4.72, 16.01, 11.28], [3.28, 10.04, 11.76], [4.75, 13.98, 12.84], [3.32, 11.88, 13.43], [4.68, 9.49, 13.98], [3.34, 15.4, 14.65], [4.67, 13.18, 15.33], [3.34, 10.9, 15.92], [4.67, 8.65, 16.52], [3.34, 14.52, 17.2], [4.69, 12.26, 17.83], [3.34, 10.04, 18.45], [4.7, 15.88, 19.08], [3.35, 13.63, 19.7], [4.69, 11.39, 20.36], [3.35, 9.17, 21.0], [4.7, 15.0, 21.59], [3.35, 12.75, 22.24], [-0.68, 15.94, 11.36]]}, "run_times": ["search for forms and paths on the learned potential PET-MAD, 17 runs (107 to 153 atoms): 2 to 3,714 s each on 8 vCPUs (AMD EPYC, Intel Xeon).", "search for forms and paths on the learned potential PET-MAD, 2 runs (151 to 153 atoms): 1,699 to 2,156 s each on 16 vCPUs (AMD EPYC, Intel Xeon).", "force constants on the learned potential PET-MAD, from which DFT's optimiser starts, 19 runs (151 to 153 atoms): 46 to 299 s each on 8 vCPUs (AMD EPYC, Intel Xeon).", "r²SCAN relaxations of forms, paths and saddles in the DFT code, 22 runs (151 to 153 atoms): 14 to 251 s each on one H100.", "r²SCAN single point, with a search for lower electronic states, in the DFT code, 27 runs (107 to 153 atoms): 34 to 68 s each on one H100.", "PBEsol stresses of the perfect crystal, for its lattice, in the DFT code (1 atoms): 6 s on 16 vCPUs (AMD EPYC).", "PBEsol single point, with a search for lower electronic states, in the DFT code, 7 runs (151 to 153 atoms): 24 to 31 s each on one H100.", "RPBE stresses of the perfect crystal, for its lattice, in the DFT code (1 atoms): 5 s on 16 vCPUs (AMD EPYC).", "RPBE single point, with a search for lower electronic states, in the DFT code, 7 runs (151 to 153 atoms): 27 to 32 s each on one H100.", "r²SCAN single point, with a search for lower electronic states, in the DFT code, 2 runs (108 to 152 atoms): 39 to 58 s each on one H200.", "PBEsol single point, with a search for lower electronic states, in the DFT code (152 atoms): 22 s on one H200.", "RPBE single point, with a search for lower electronic states, in the DFT code (152 atoms): 24 s on one H200.", "r²SCAN relaxations of forms, paths and saddles in the DFT code, 6 runs (107 to 108 atoms): 252 to 604 s each on 8 vCPUs (AMD EPYC 9755, Intel Xeon 6975P-C).", "PBEsol single point, with a search for lower electronic states, in the DFT code, 4 runs (107 to 108 atoms): 139 to 409 s each on 8 vCPUs (AMD EPYC, AMD EPYC 9755).", "RPBE single point, with a search for lower electronic states, in the DFT code, 4 runs (107 to 108 atoms): 259 to 408 s each on 8 vCPUs (AMD EPYC, AMD EPYC 9755, Intel Xeon 6975P-C)."]}